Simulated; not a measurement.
{"material": "Pmmn Cu₃Al(100) on P6₃mc BeO(10-10)", "family": "metals on semiconductors and insulators", "design": {"substrate": "BeO", "film": "Cu3Al", "fit": 1}, "method": "One abrupt interface between two stoichiometric slabs in vacuum, at 0 K, with the film strained to the substrate. Indices are on the axes of each space group's standard setting. Each crystal was relaxed beforehand in r²SCAN+rVV10 in VASP. The learned potential PET-MAD ranked its faces and endings, and with D3 chose the arrangement, and but for magnetic metals and some other magnets set the film's thinning and inner displacements and each slab's far face, which DFT holds as they are. r²SCAN+rVV10 in our DFT code (PAW, 480 eV, dipole correction) relaxed up to 6 Å on each side of the interface, and the same atoms of each slab alone, for up to three pairs of endings. The values are those of the pair with the highest work of separation less the cost of its two cuts, which is the potential's less what the bare slabs gain in DFT. Band edges are those of the unstrained bulk crystals in HSE06, plus any spin–orbit shift from r²SCAN in VASP, lined up by the atoms' potentials in each slab's middle, and followed to the interface along any field there.", "check_against_measurements": {"summary": "The barriers were compared with published measurements on 249 pairs, whatever face was measured and with a pair's two barriers related by its measured gap, and were 0.45 eV off for electrons and 0.53 for holes (root mean square), with the largest misses on wide gaps. Their differences between two substrates under one metal beat predicting none, though for electrons only narrowly without the gaps of over 5 eV, but those between two metals on one substrate didn't: they were 0.44 eV off against 0.38, though 70% of those measured at 0.2 eV or more had the right sign. The works were compared with those of 62 pairs, mostly from liquid drops on ceramics or glass and then raised by 28% (the median by which the solid metals' calculated surface energies exceed their liquids' measured surface tensions), and were 0.76 J/m² too high on average, most of all on nitrides, SiC and diamond, and their differences were worse than predicting none (1.04 against 0.54 J/m²). The dipole is unchecked. Where two metals' barriers were calculated to differ by 0.65 eV or more, the measured difference was typically a third of that, so a ranking of metals is the calculation's, and may not hold in real contacts. The 25 electron barriers that were calculated at 0.6 eV or less, with 1.5 eV or more for holes, were 0.5 eV too low on average. About a fifth of the library was added after this comparison: most of its magnets, ordered alloys and semimetals, every crystal of over 24 atoms, and those with Pr, Nd or a noble gas. Eleven electron barriers with those metals, seven of them Cr's, were then 0.77 eV off, or 0.43 without Cr on BN, which was 2.2 eV too low. Three more were stopped unfinished.", "properties": {"electron barrier": {"bar": "missed, with an error in a change of substrate of 0.63 eV, against a bar of 0.40 and 1.31 for predicting no change", "least_change_taken_as_resolved": "0.65 eV"}, "hole barrier": {"bar": "missed, with an error in a change of substrate of 0.80 eV, against a bar of 0.40 and 1.71 for predicting no change", "least_change_taken_as_resolved": "0.8 eV"}}, "failed": {"a barrier's change between two metals on one substrate": "an error of 0.44 eV, against a bar of 0.40 and 0.38 for predicting no change", "work of separation": "an error in a change of 1.04 J/m², against a bar of 0.45 and 0.54 for predicting no change"}}, "known_limit": "Against measurements of liquid metals on crystals with a gap, this method's works of separation did worse than predicting no change. They are those of ideal, clean faces, and can be many times the measured ones, above all on diamond, SiC and nitrides.", "warnings": ["Nothing tests how far the two crystals would react in time, or whether this interface could be grown. Other faces, endings or oxygen contents can give very different values."], "substrate": {"formula": "BeO", "space_group": "P6_3mc", "lattice_lengths_A": [2.689, 2.689, 4.366], "face": "(10-10)", "cells_in_the_ending": 1, "outer_planes_before_relaxing": "BeO, BeO at 0.8 Å, BeO at 2.3 Å", "on_the_relaxed_bare_face": "each element's outermost atom lies at a depth of 0.0 Å for O and 0.2 Å for Be", "hse06_gap_eV": 9.59, "r2scan_rvv10_gap_without_spin_orbit_coupling_eV": 8.51, "spin_orbit_coupling_included": false, "bare_ionisation_energy_eV": 8.48, "bare_electron_affinity_eV": -1.11}, "film": {"formula": "Cu3Al", "space_group": "Pmmn", "lattice_lengths_A": [4.175, 5.096, 4.498], "face": "(100)", "cells_in_the_ending": 1, "outer_planes_before_relaxing": "Cu₃Al, Cu₃Al at 2.1 Å", "on_the_relaxed_bare_face": "each element's outermost atom lies at a depth of 0.0 Å for Al and 0.1 Å for Cu", "note": "The lattice lengths are the unstrained crystal's, and the bare levels the strained film's.", "bare_work_function_eV": 4.93}, "fit": "2 cells of Cu₃Al(100) on 4 of BeO(10-10), with [010] along [1-21-3], in 47.0 Å² and 160 atoms; the film is strained by +4.2% and −1.7% in the plane and −0.7% along its normal", "values": {"electron_barrier_eV": 4.93, "hole_barrier_eV": 4.66, "work_of_separation_J_per_m2": 1.04, "shortest_distance_across_A": 1.91, "interface_dipole_eV": 1.12}, "standard_errors": {}, "definitions": {"electron_barrier_eV": "The substrate's conduction edge less the Fermi level.", "hole_barrier_eV": "The Fermi level less the substrate's valence edge.", "work_of_separation_J_per_m2": "The energy to part the interface into two relaxed slabs, with the film still strained.", "shortest_distance_across_A": "The shortest distance between an atom of the substrate and one of the film.", "interface_dipole_eV": "How far joining raises the film's levels against the substrate's, from where a common vacuum level puts them."}, "search": ["the learned potential PET-MAD, with D3's dispersion, relaxed 32 placings, and has a work of separation of 1.58 J/m² for this one", "BeO ends, before relaxing and in one cell of its face, in BeO, BeO at 0.8 Å, BeO at 2.3 Å", "Cu₃Al ends, before relaxing and in one cell of its face, in Cu₃Al, Cu₃Al at 2.1 Å"], "other_endings": [], "bonding": "shortest distance across 1.91 Å (Al–O, the film's atom first); contacts within 1.17 times their covalent radii and 0.7 Å of both atoms' shortest: Al–O 2.1 per nm² at 1.91 Å, Cu–O 6.4 per nm² at 2.13–2.15 Å, Cu–Be 2.1 per nm² at 2.67 Å", "structure": {"cell_A": [[2.689, 4.366, 0.0], [-8.066, 4.366, 0.0], [0.0, 0.0, 40.32]], "symbols": "Be O Be O Be O Be O Be O Be O Be O Be O Be O Be O Be O Be O Be O Be O Be O Be O Be O Be O Be O Be O Be O Be O Be O Be O Be O Be O Be O Be O Be O Be O Be O Be O Be O Be O Be O Be O Be O Be O Be O Be O Be O Be O Be O Be O Be O Be O Be O Be O Be O Be O Be O Be O Be O Be O Be O Be O Cu Cu Cu Al Cu Cu Cu Al Cu Cu Cu Al Cu Cu Cu Al Cu Cu Cu Al Cu Cu Cu Al Cu Cu Cu Al Cu Cu Cu Al Cu Cu Cu Al Cu Cu Cu Al Cu Cu Cu Al Cu Cu Cu Al", "substrate_atoms": 112, "positions_from_the_learned_potential_A": [[-5.38, 4.23, 6.83], [-2.69, 7.11, 6.6], [-4.03, 6.56, 7.24], [-4.04, 4.9, 7.3], [-6.72, 4.35, 8.93], [-4.03, 7.09, 8.89], [-2.69, 6.56, 9.65], [-2.69, 4.9, 9.65], [-5.38, 4.37, 11.21], [-2.69, 7.08, 11.21], [-4.03, 6.55, 11.98], [-4.03, 4.9, 11.98], [-6.72, 4.37, 13.54], [-4.03, 7.08, 13.54], [-2.69, 6.55, 14.31], [-2.69, 4.9, 14.31], [-5.38, 4.37, 15.86], [-2.69, 7.08, 15.86], [-4.03, 6.55, 16.64], [-4.03, 4.9, 16.64], [-6.72, 4.37, 18.18], [-4.04, 7.09, 18.21], [-5.38, 6.53, 18.93], [-5.38, 4.91, 18.95], [-5.38, 4.38, 20.51], [-2.69, 7.1, 20.56], [-4.04, 6.49, 21.16], [-4.04, 4.94, 21.2], [-2.69, 4.23, 6.83], [-2.69, 2.74, 6.6], [-4.03, 2.2, 7.24], [-1.35, 4.9, 7.3], [-4.03, 4.35, 8.93], [-4.03, 2.72, 8.89], [-2.69, 2.19, 9.65], [-0.0, 4.9, 9.65], [-2.69, 4.37, 11.21], [-2.69, 2.72, 11.21], [-1.34, 6.55, 11.98], [-1.34, 4.9, 11.98], [-4.03, 4.37, 13.54], [-4.03, 2.72, 13.54], [-2.69, 2.18, 14.31], [-0.0, 4.9, 14.31], [-2.69, 4.37, 15.86], [-2.69, 2.72, 15.86], [-1.34, 6.55, 16.64], [-1.34, 4.9, 16.64], [-4.03, 4.37, 18.17], [-4.03, 2.72, 18.21], [-2.69, 6.54, 18.93], [-2.69, 4.91, 18.95], [-2.69, 4.38, 20.51], [-2.68, 2.74, 20.54], [-1.33, 6.49, 21.16], [-1.34, 4.94, 21.19], [-5.38, 8.59, 6.83], [-5.38, 7.11, 6.6], [1.34, 2.2, 7.24], [-6.72, 4.9, 7.3], [1.34, 4.35, 8.93], [1.34, 2.72, 8.89], [-5.38, 6.56, 9.65], [-5.38, 4.9, 9.65], [-5.38, 8.73, 11.21], [-5.38, 7.08, 11.21], [-6.72, 6.55, 11.98], [-6.72, 4.9, 11.98], [1.34, 4.37, 13.54], [1.34, 2.72, 13.54], [-5.38, 6.55, 14.31], [-5.38, 4.9, 14.31], [-5.38, 8.73, 15.86], [-5.38, 7.08, 15.86], [-6.72, 6.55, 16.64], [-6.72, 4.9, 16.64], [1.35, 4.37, 18.17], [1.34, 2.72, 18.21], [0.0, 2.17, 18.93], [-0.01, 0.54, 18.97], [-8.05, 4.38, 20.52], [-5.39, 7.11, 20.56], [-6.73, 6.51, 21.22], [-6.72, 4.94, 21.21], [-0.0, 4.23, 6.83], [-0.0, 2.74, 6.6], [-1.35, 2.2, 7.24], [1.34, 4.9, 7.3], [-1.34, 4.35, 8.93], [-1.35, 2.72, 8.89], [-0.0, 2.19, 9.65], [-0.0, 0.54, 9.65], [-0.0, 4.37, 11.21], [-0.0, 2.72, 11.21], [-1.34, 2.18, 11.98], [1.34, 4.9, 11.98], [-1.34, 4.37, 13.54], [-1.34, 2.72, 13.54], [-0.0, 2.18, 14.31], [-0.0, 0.53, 14.31], [-0.0, 4.37, 15.86], [-0.0, 2.72, 15.86], [-1.34, 2.18, 16.64], [1.34, 4.9, 16.64], [-1.34, 4.37, 18.17], [-1.34, 2.72, 18.21], [-2.68, 2.17, 18.93], [0.01, 4.91, 18.96], [-0.01, 4.38, 20.5], [0.0, 2.75, 20.55], [-1.34, 2.2, 21.22], [1.34, 4.95, 21.29], [-4.02, 2.21, 33.63], [0.0, 4.39, 33.64], [-1.33, 2.21, 33.62], [-2.68, 4.4, 33.72], [-0.0, 2.82, 31.57], [-1.34, 5.0, 31.58], [-2.69, 2.84, 31.58], [1.34, 5.0, 31.59], [-4.02, 2.19, 29.52], [-0.01, 4.37, 29.53], [-1.34, 2.17, 29.52], [-2.67, 4.37, 29.53], [-0.01, 2.82, 27.47], [-1.32, 5.0, 27.47], [-2.67, 2.84, 27.48], [1.33, 4.99, 27.45], [-4.0, 2.18, 25.49], [-0.02, 4.39, 25.33], [-1.34, 2.18, 25.45], [-2.68, 4.41, 25.35], [-0.02, 2.7, 23.44], [-1.34, 4.92, 23.26], [-2.67, 2.71, 23.44], [1.34, 4.88, 23.17], [0.01, 0.03, 33.63], [-4.03, 6.57, 33.64], [-5.36, 4.39, 33.62], [1.35, 2.22, 33.72], [-4.03, 5.0, 31.57], [-5.37, 7.18, 31.58], [-6.72, 5.02, 31.58], [-2.69, 7.18, 31.59], [-8.05, 4.37, 29.52], [-4.04, 6.55, 29.53], [-5.38, 4.36, 29.52], [-6.71, 6.56, 29.53], [-4.04, 4.99, 27.47], [-5.38, 7.2, 27.48], [-6.72, 5.01, 27.46], [-2.7, 7.19, 27.48], [0.02, 0.03, 25.35], [-4.06, 6.55, 25.48], [-5.37, 4.39, 25.38], [-6.72, 6.55, 25.44], [-4.03, 4.94, 23.27], [-5.38, 7.09, 23.44], [-6.72, 4.92, 23.29], [-2.68, 7.1, 23.55]], "relaxed_positions_A": [[-5.38, 4.23, 6.83], [-2.69, 7.11, 6.6], [-4.03, 6.56, 7.24], [-4.04, 4.9, 7.3], [-6.72, 4.35, 8.93], [-4.03, 7.09, 8.89], [-2.69, 6.56, 9.65], [-2.69, 4.9, 9.65], [-5.38, 4.37, 11.21], [-2.69, 7.08, 11.21], [-4.03, 6.55, 11.98], [-4.03, 4.9, 11.98], [-6.72, 4.37, 13.54], [-4.03, 7.08, 13.54], [-2.69, 6.55, 14.31], [-2.69, 4.9, 14.31], [-5.38, 4.37, 15.86], [-2.69, 7.08, 15.86], [-4.03, 6.55, 16.64], [-4.03, 4.9, 16.64], [-6.72, 4.37, 18.2], [-4.04, 7.08, 18.2], [-5.38, 6.54, 18.96], [-5.38, 4.9, 18.95], [-5.38, 4.38, 20.55], [-2.69, 7.09, 20.54], [-4.04, 6.49, 21.18], [-4.04, 4.93, 21.22], [-2.69, 4.23, 6.83], [-2.69, 2.74, 6.6], [-4.03, 2.2, 7.24], [-1.35, 4.9, 7.3], [-4.03, 4.35, 8.93], [-4.03, 2.72, 8.89], [-2.69, 2.19, 9.65], [0.0, 4.9, 9.65], [-2.69, 4.37, 11.21], [-2.69, 2.72, 11.21], [-1.34, 6.55, 11.98], [-1.34, 4.9, 11.98], [-4.03, 4.37, 13.54], [-4.03, 2.72, 13.54], [-2.69, 2.18, 14.31], [0.0, 4.9, 14.31], [-2.69, 4.37, 15.86], [-2.69, 2.72, 15.86], [-1.34, 6.55, 16.64], [-1.34, 4.9, 16.64], [-4.03, 4.37, 18.19], [-4.03, 2.72, 18.2], [-2.69, 6.54, 18.95], [-2.69, 4.9, 18.95], [-2.7, 4.38, 20.54], [-2.68, 2.73, 20.54], [-1.34, 6.49, 21.21], [-1.34, 4.93, 21.21], [-5.38, 8.59, 6.83], [-5.38, 7.11, 6.6], [1.34, 2.2, 7.24], [-6.72, 4.9, 7.3], [1.34, 4.35, 8.93], [1.34, 2.72, 8.89], [-5.38, 6.56, 9.65], [-5.38, 4.9, 9.65], [-5.38, 8.73, 11.21], [-5.38, 7.08, 11.21], [-6.72, 6.55, 11.98], [-6.72, 4.9, 11.98], [1.34, 4.37, 13.54], [1.34, 2.72, 13.54], [-5.38, 6.55, 14.31], [-5.38, 4.9, 14.31], [-5.38, 8.73, 15.86], [-5.38, 7.08, 15.86], [-6.72, 6.55, 16.64], [-6.72, 4.9, 16.64], [1.35, 4.37, 18.19], [1.34, 2.72, 18.2], [0.0, 2.18, 18.96], [-0.01, 0.54, 18.97], [-8.05, 4.38, 20.55], [-5.38, 7.1, 20.54], [-6.72, 6.5, 21.26], [-6.72, 4.93, 21.22], [-0.0, 4.23, 6.83], [-0.0, 2.74, 6.6], [-1.35, 2.2, 7.24], [1.34, 4.9, 7.3], [-1.34, 4.35, 8.93], [-1.35, 2.72, 8.89], [-0.0, 2.19, 9.65], [0.0, 0.54, 9.65], [0.0, 4.37, 11.21], [0.0, 2.72, 11.21], [-1.34, 2.18, 11.98], [1.34, 4.9, 11.98], [-1.34, 4.37, 13.54], [-1.34, 2.72, 13.54], [0.0, 2.18, 14.31], [0.0, 0.53, 14.31], [0.0, 4.37, 15.86], [0.0, 2.72, 15.86], [-1.34, 2.18, 16.64], [1.34, 4.9, 16.64], [-1.34, 4.37, 18.19], [-1.34, 2.72, 18.2], [-2.68, 2.18, 18.95], [0.01, 4.9, 18.96], [-0.01, 4.38, 20.53], [0.0, 2.74, 20.54], [-1.34, 2.19, 21.24], [1.34, 4.94, 21.3], [-4.02, 2.23, 33.76], [0.01, 4.42, 33.77], [-1.32, 2.23, 33.75], [-2.68, 4.42, 33.85], [0.01, 2.84, 31.7], [-1.33, 5.02, 31.71], [-2.68, 2.86, 31.71], [1.35, 5.02, 31.72], [-4.01, 2.21, 29.66], [-0.0, 4.4, 29.66], [-1.34, 2.2, 29.66], [-2.67, 4.4, 29.66], [-0.01, 2.83, 27.6], [-1.32, 4.98, 27.59], [-2.67, 2.84, 27.61], [1.34, 4.99, 27.57], [-4.0, 2.18, 25.64], [0.01, 4.4, 25.43], [-1.33, 2.19, 25.58], [-2.68, 4.4, 25.46], [-0.02, 2.65, 23.55], [-1.35, 4.83, 23.33], [-2.69, 2.63, 23.56], [1.34, 4.8, 23.2], [0.02, 0.05, 33.76], [-4.02, 6.6, 33.77], [-5.36, 4.41, 33.75], [1.36, 2.24, 33.85], [-4.03, 5.02, 31.7], [-5.36, 7.21, 31.71], [-6.71, 5.04, 31.71], [-2.69, 7.21, 31.72], [-8.04, 4.4, 29.66], [-4.04, 6.58, 29.66], [-5.37, 4.38, 29.66], [-6.7, 6.58, 29.66], [-4.05, 4.99, 27.59], [-5.38, 7.19, 27.6], [-6.72, 5.01, 27.59], [-2.7, 7.19, 27.6], [0.01, 0.02, 25.46], [-4.05, 6.55, 25.6], [-5.37, 4.38, 25.49], [-6.72, 6.54, 25.58], [-4.02, 4.88, 23.36], [-5.38, 7.04, 23.55], [-6.72, 4.88, 23.38], [-2.66, 7.05, 23.64]], "largest_force_eV_per_A": 0.077}, "run_times": ["structure search with the learned potential PET-MAD and D3 (160 atoms): 296 s on 16 vCPUs (Intel Xeon).", "r²SCAN+rVV10 potentials and edges of a bulk crystal in our DFT code (4 atoms): 3 s on 16 vCPUs (AMD EPYC).", "HSE06 band edges of a bulk crystal in our DFT code (4 atoms): 4 s on 16 vCPUs (AMD EPYC).", "r²SCAN+rVV10 relaxation of a slab in our DFT code, 3 runs (48 to 160 atoms): 63 to 368 s each on 16 vCPUs (AMD EPYC, Intel Xeon).", "r²SCAN+rVV10 single point of a slab in our DFT code, 3 runs (48 to 160 atoms): 43 to 513 s each on 16 vCPUs (AMD EPYC, Intel Xeon)."]}